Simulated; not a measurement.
{"film": "amorphous In–Zn oxide (In:Zn = 1:3)", "defect": "an oxygen vacancy", "series": "Oxygen vacancies in amorphous In–Zn oxide (In:Zn = 1:3), from site to site", "method": "Plane-wave PAW DFT in our DFT code, at the one k-point (¼, ¼, ¼) and at the film's own fixed lattice. r²SCAN found the structures, with the middle of a smooth cutoff at 330 eV in the searches and then at 540 eV. HSE06, DD-PBE0 and HISS are single points at those structures, at 510 eV. DD-PBE0 has 1/ε∞ = 0.252 of exact exchange, by the film's calculated ε∞, and HISS is a double range-separated hybrid. An even number of electrons was relaxed without spin, and then tested for a lower magnetic state in r²SCAN, but in the hybrids only at saddles with a narrow gap. \"HSE06, relaxed\" is no single point, but has each structure converged again in HSE06. At each charge DFT relaxed starting structures about the site, and for a full shell that stayed there a learned potential proposed more. The lowest form at the site was taken, which needn't be the lowest in the cell. Where hops were searched, it then settled, step by step, into any lower minimum that it reaches with its electrons kept, either over less than 0.2 eV or, if that minimum is no hop away, by a way no higher than its lowest hop. Values are for the settled form unless they say otherwise. A vacancy lies at that O site of the perfect film which is left over when all O are matched to those by the least movement, so it can move while trapped electrons stay on some of the same metals. An ionised one often settles at another site, and its main level then includes that move. Annealing, which wasn't done, would let an ionised one find lower sites and the glass close up further about it, and so raise its levels. A hop moves an O or H by over 1.5 Å to another site, or changes what an H is bonded to. It keeps any trapped electrons at every minimum and saddle on its way, and in r²SCAN has a barrier back of at least 0.15 eV. Its barrier is r²SCAN's highest saddle over the start, with no zero-point energy or correction for images. Where it has several, those within 0.1 eV of that one were tested too, and some lower ones, as where its prefactor is large. Its rate adds the waiting time over any of them that lengthens the wait by a quarter or more in some method. An untested one may still be the slowest. A rate is along that one way, and counts no time in any minimum but the start. A hop's end may fall further. A single hop may be undone, so these aren't the activation energies of diffusion. Climbing-image nudged elastic bands (NEBs) ran towards the likeliest neighbouring minima. A saddle was sought at each hump, and any that converged was relaxed down both sides, until saddles, or NEBs with no hump, joined the two ends, or a few rounds had run. The lowest hops found are given, with each sort of end in turn. Rates are from harmonic transition-state theory with quantum modes and no thermal expansion, times Skodje and Truhlar's tunnelling factor for a parabolic barrier. A prefactor is one saddle's rate divided by exp(−barrier/kT), so it includes the zero-point energy, which the barrier leaves out. Every method's rate has r²SCAN's prefactor, in which any other mode within 15 cm⁻¹ of zero counts as 15. The modes are the whole cell's, at the lower cutoff. Structures and charges are r²SCAN's. In, Ga and Zn count as bonded to O within 2.65, 2.35 and 2.5 Å, and to H within 2.45, 2.2 and 2.25. A bond to O is broken or made if it passes that by 0.15 Å on both sides. Coordinates are in Å from the O, the vacant site, the H or the middle of two H.", "film's_making": "The film is modelled by 7 cubic, periodic and stoichiometric cells of 153 atoms, with no surface and no hydrogen of their own. A learned potential cooled each from a melt, at 30 K/ps from 1,900 to 700 K, at no pressure. Most compositions were cooled more slowly, but those like this one then tend to crystallise. 3 more of this film's cells were dropped for beginning to crystallise. r²SCAN relaxed the cells to zero pressure, though a cube keeps a shear stress of about 1 GPa, and aged them: it put a vacancy (neutral, and +2) or a proton at each O, or a hydride beside each metal atom, relaxed, undid that and relaxed again, and kept any form that was over 0.04 eV lower with no O–O or metal–metal bond. A wider search can still find lower ones. A sputtered or ALD film isn't made so, and its structure may differ.", "known_errors": "At 34 sites r²SCAN's search was repeated with twice the effort and another seed. Of their 50 lowest barriers, 37 stayed within 0.05 eV. The rest moved by a median of 24%, and three several-fold, mostly as the defect began in another form. At the full cutoff and with opposite finite differences, 12 hops' r²SCAN prefactors moved by 0.08 of a decade (root mean square; 20%), but the harmonic approximation itself wasn't tested. Converged again in cells eight times as large, in r²SCAN at the lower cutoff, 61 barriers moved by 0.10 eV (root mean square; 12% of their mean), and most where the defect rearranges the film widely. Nine more had saddles whose filled level lay over r²SCAN's conduction edge or within 0.3 eV of it, and at least four of those ionised. Even with their electrons kept at the defect, the nine fell by 25% on average (17% in HSE06 at those structures), and two by over 75%. At the same structures, 31 r²SCAN barriers differed in VASP by 0.05 eV (root mean square; 6%). Against the RPA at the same structures, 36 barriers of defects with H were on average 12% lower in r²SCAN, and 7 to 8% in HSE06 and DD-PBE0, while HISS's scattered by 12%. For 24 of bare vacancies, the root mean square difference was 5% in HSE06 and DD-PBE0, 10% in r²SCAN and 14% in HISS. ", "lab_check": "We found no measured barrier or rate that is known to be this defect's, so these values are unchecked. Models of films' anneals and transistors' drift that were built on like calculations have missed their tests against measurements.", "cell": {"atoms": "In18 Zn54 O81", "side_Å": 12.4, "film's_density_g/cm³": 6.03}, "site": "cell 5, site 112 (InZn3), an O that was chosen at random, apart from its cell's others, but its defect then led to a lower form of the cell, in which it needn't be a typical one", "charges": [{"charge": "+2", "start": {"vacant_O_site_in_the_perfect_film,_which_isn't_the_chosen_one": {"its_metals_(and_how_many_O_each_has)": "Zn at 1.91 Å (4 O), Zn at 1.93 Å (4 O), Zn at 1.98 Å (5 O), Zn at 2.04 Å (4 O)", "Bader_charge_e": -1.26, "electron's_potential_energy_over_the_mean_at_O_eV": -0.05}}, "search": "26 relaxations at neighbouring places, 112 NEBs and 130 saddles", "hops": [{"hop": "the vacancy moves", "saddles_on_the_way": 1, "film's_change": {"furthest_move": "O by 1.62 Å", "move_over_0.5_Å": "3 O and 2 Zn", "bonds_broken": "1 In–O and 4 Zn–O", "bonds_made": "1 In–O and 2 Zn–O"}, "saddle": {"its_unstable_mode_moves_most": "O", "moving_O's_metals": "Zn at 1.81 Å (3 O), Zn at 1.88 Å (4 O), Zn at 1.91 Å (5 O)", "atoms_within_3.5_Å_of_the_moving_O_xyz": "O 0.00 0.00 0.00; Zn -1.71 -0.52 0.30; Zn 0.88 1.61 0.43; Zn 0.41 -1.27 -1.37; O -1.90 -1.82 -1.10; Zn 1.25 -0.40 2.63; O 0.75 1.55 2.39; O 1.93 -0.36 -2.23; O 1.51 -2.81 -0.58; O 2.88 1.37 0.58; O 0.60 3.21 -0.64; O -2.99 -0.38 1.65", "imaginary_wavenumber_cm⁻¹": 88}, "end": {"metals_about_the_emptied_site": "Zn5"}, "end_over_the_start_eV": {"r²SCAN": 0.02, "HSE06": -0.03, "DD-PBE0": -0.03, "HISS": -0.09, "HSE06, relaxed": -0.03}, "barrier_eV": {"r²SCAN": 0.46, "HSE06": 0.4, "DD-PBE0": 0.4, "HISS": 0.3, "HSE06, relaxed": 0.4}, "barrier's_range_across_methods": {"eV": 0.16, "percent_of_their_mean": 40}, "zero-point_change_eV": 0.05, "rates": {"100 °C": {"prefactor_THz": 0.29, "log10_of_the_rate_per_second": {"r²SCAN": 5.3, "HSE06": 6.0, "DD-PBE0": 6.0, "HISS": 7.4, "HSE06, relaxed": 6.0}, "range_in_decades": 2.1}, "250 °C": {"prefactor_THz": 0.37, "log10_of_the_rate_per_second": {"r²SCAN": 7.1, "HSE06": 7.7, "DD-PBE0": 7.7, "HISS": 8.7, "HSE06, relaxed": 7.7}, "range_in_decades": 1.5}, "400 °C": {"prefactor_THz": 0.41, "log10_of_the_rate_per_second": {"r²SCAN": 8.2, "HSE06": 8.6, "DD-PBE0": 8.6, "HISS": 9.4, "HSE06, relaxed": 8.6}, "range_in_decades": 1.2}}}, {"hop": "the vacancy moves", "saddles_on_the_way": 3, "at_the_highest": "a rearrangement on the way", "film's_change": {"furthest_move": "O by 2.24 Å", "move_over_0.5_Å": "4 O and 6 Zn", "bonds_broken": "10 Zn–O", "bonds_made": "1 In–O and 7 Zn–O"}, "saddle": {"its_unstable_mode_moves_most": "O", "moving_O's_metals": "Zn at 1.89 Å (3 O), Zn at 1.93 Å (4 O), Zn at 1.95 Å (4 O), Zn at 2.50 Å (5 O)", "atoms_within_3.5_Å_of_the_moving_O_xyz": "O 0.00 0.00 0.00; Zn 0.56 -0.20 -1.79; Zn -0.28 -1.63 0.98; Zn 0.24 1.76 0.79; Zn 2.16 -0.12 1.24; O 2.19 1.78 0.30; O 1.60 -2.08 1.48; O -0.59 -1.46 -2.69; O -0.75 1.56 2.60; O -0.45 -3.20 -0.18; Zn -1.81 -2.46 -1.41; Zn 1.69 -2.92 -0.45; O -1.55 -1.81 2.44; O -0.89 3.27 0.42; Zn -3.36 0.46 -0.42; O 1.97 0.48 -2.84", "imaginary_wavenumber_cm⁻¹": 103}, "end": {"metals_about_the_emptied_site": "Zn4"}, "end_over_the_start_eV": {"r²SCAN": 0.78, "HSE06": 0.76, "DD-PBE0": 0.76, "HISS": 0.71, "HSE06, relaxed": 0.76}, "barrier_eV": {"r²SCAN": 0.96, "HSE06": 0.97, "DD-PBE0": 0.97, "HISS": 0.99, "HSE06, relaxed": 0.97}, "barrier's_range_across_methods": {"eV": 0.02, "percent_of_their_mean": 2}, "zero-point_change_eV": 0.01, "other_saddles_that_slow_it": [{"over_r²SCAN's_highest_eV": {"r²SCAN": -0.04, "HSE06": 0.0, "DD-PBE0": 0.0, "HISS": 0.06}, "imaginary_wavenumber_cm⁻¹": 65, "zero-point_change_eV": -0.02, "prefactor_THz": {"100 °C": 15.0, "250 °C": 15.0, "400 °C": 15.0}}], "rates": {"100 °C": {"prefactor_THz": 1.8, "log10_of_the_rate_per_second": {"r²SCAN": -0.8, "HSE06": -0.9, "DD-PBE0": -0.9, "HISS": -1.3, "HSE06, relaxed": -0.9}, "range_in_decades": 0.5}, "250 °C": {"prefactor_THz": 1.9, "log10_of_the_rate_per_second": {"r²SCAN": 3.0, "HSE06": 2.9, "DD-PBE0": 2.9, "HISS": 2.6, "HSE06, relaxed": 2.9}, "range_in_decades": 0.3}, "400 °C": {"prefactor_THz": 2.0, "log10_of_the_rate_per_second": {"r²SCAN": 5.0, "HSE06": 5.0, "DD-PBE0": 5.0, "HISS": 4.8, "HSE06, relaxed": 5.0}, "range_in_decades": 0.3}}, "notes": ["Its rates count the other saddle given too, while the barrier and the prefactor beside them are those of r²SCAN's highest alone. A height over it is from single points at both saddles, as the search left them, with spin tested only at a narrow gap. Relaxed HSE06 takes HSE06's."]}, {"hop": "the vacancy moves", "saddles_on_the_way": 6, "film's_change": {"furthest_move": "O by 1.63 Å", "move_over_0.5_Å": "7 O, 7 Zn and 1 In", "bonds_broken": "1 In–O and 10 Zn–O", "bonds_made": "1 In–O and 8 Zn–O"}, "saddle": {"its_unstable_mode_moves_most": "O", "moving_O's_metals": "Zn at 1.86 Å (4 O), Zn at 1.89 Å (4 O), Zn at 1.91 Å (5 O)", "atoms_within_3.5_Å_of_the_moving_O_xyz": "O 0.00 0.00 0.00; Zn 1.05 1.37 0.70; Zn -1.89 -0.10 -0.02; Zn 0.45 -1.48 -1.11; O -1.80 -1.92 -0.85; Zn -0.84 1.25 -2.39; O -2.11 1.72 -1.02; O 2.04 -0.66 -1.96; O 0.91 1.39 2.66; O 0.79 3.12 -0.28; Zn -1.12 3.04 0.09; O -2.75 -0.48 1.72; O 1.60 -2.90 -0.09; O 3.03 1.13 0.86; Zn 0.58 -2.94 1.61; Zn 1.54 -0.49 3.02", "imaginary_wavenumber_cm⁻¹": 124}, "end": {"metals_about_the_emptied_site": "Zn4"}, "end_over_the_start_eV": {"r²SCAN": 0.37, "HSE06": 0.37, "DD-PBE0": 0.38, "HISS": 0.36, "HSE06, relaxed": 0.37}, "barrier_eV": {"r²SCAN": 1.02, "HSE06": 1.04, "DD-PBE0": 1.05, "HISS": 1.07, "HSE06, relaxed": 1.05}, "barrier's_range_across_methods": {"eV": 0.05, "percent_of_their_mean": 5}, "zero-point_change_eV": 0.01, "rates": {"100 °C": {"prefactor_THz": 4.8, "log10_of_the_rate_per_second": {"r²SCAN": -1.1, "HSE06": -1.4, "DD-PBE0": -1.5, "HISS": -1.8, "HSE06, relaxed": -1.5}, "range_in_decades": 0.7}, "250 °C": {"prefactor_THz": 5.4, "log10_of_the_rate_per_second": {"r²SCAN": 2.9, "HSE06": 2.7, "DD-PBE0": 2.6, "HISS": 2.4, "HSE06, relaxed": 2.6}, "range_in_decades": 0.5}, "400 °C": {"prefactor_THz": 5.7, "log10_of_the_rate_per_second": {"r²SCAN": 5.1, "HSE06": 4.9, "DD-PBE0": 4.9, "HISS": 4.7, "HSE06, relaxed": 4.9}, "range_in_decades": 0.4}}}]}], "note_on_the_runs": "A run of rough relaxations has up to four, with the time of all and the steps of the longest.", "run_times": ["rough r²SCAN relaxations of a search, in our DFT code, 13 runs (152 atoms): 79 to 374 s each on 8 vCPUs (AMD EPYC, Intel Xeon).", "rough r²SCAN bands, with their saddles and descents, in our DFT code, 178 runs (152 atoms): 70 to 2,756 s each on 8 vCPUs (AMD EPYC, Intel Xeon).", "rough r²SCAN relaxations of a search, in our DFT code, 3 runs (152 atoms): 360 to 592 s each on 4 vCPUs (AMD EPYC, Intel Xeon).", "r²SCAN saddle search and single point, in our DFT code, 3 runs (152 atoms): 167 to 299 s each on 8 vCPUs (AMD EPYC, Intel Xeon).", "single points in HSE06, DD-PBE0, HISS, with the search for lower states, in our DFT code, 6 runs (152 atoms): 34 to 46 s each on one H100.", "HSE06 saddle search and single point, in our DFT code, 3 runs (152 atoms): 22 to 29 s each on one H100.", "r²SCAN relaxation and single point, in our DFT code, 3 runs (152 atoms): 153 to 155 s each on 8 vCPUs (AMD EPYC).", "HSE06 relaxation and single point, in our DFT code, 3 runs (152 atoms): 24 to 30 s each on one H100.", "the whole cell's rough r²SCAN force constants, by finite differences, in our DFT code, 5 runs (152 atoms): 136 to 191 s each on one H100.", "single points in r²SCAN, HSE06, DD-PBE0, HISS, with the search for lower states, in our DFT code, 3 runs (152 atoms): 36 to 87 s each on one H100."]}